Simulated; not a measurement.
{"formula": "EuY4S5", "space_group": "R-3m", "property": "magnetic ground state among collinear orders", "method": {"name": "r²SCAN", "program": "dft", "known_error": "On compounds whose moments are Eu's in our tests, it told rightly whether a magnet has a net moment or is an antiferromagnet in 40 of 65, gave a net moment to 25 of the 51 antiferromagnets, and gave moments to all 6 that have no magnetic order. Its competing phases and elements may have used any of our builds. Put on one zero, their energies agreed within 0.13 meV per atom in nine of ten, but about one magnetic run in fifty ended in another state."}, "notes": ["The moments are spins alone, and a site's is that within a sphere whose radius is about 0.4 of its atom's shortest bond.", "r²SCAN puts Eu's filled 4f levels too high, which narrows the gap of a compound of divalent Eu or closes it, and its volume can be 5% too small.", "r²SCAN can choose the wrong magnetic order in a metal."], "caution": "Some of these results are doubtful; see the notes after them.", "structure": {"cell": {"a": 3.944, "c": 48.455}, "sites": [["Eu", "3a", 0, 0, 0], ["Y", "6c", 0, 0, 0.1994], ["Y", "6c", 0, 0, 0.4024], ["S", "3b", 0, 0, 0.5], ["S", "6c", 0, 0, 0.1014], ["S", "6c", 0, 0, 0.2969]], "relaxed_in": "r²SCAN", "starting_structure": "a guess, made by putting other elements into another crystal's structure, and relaxing or resizing it with learned potentials"}, "values": {"magnetic_order": "antiferromagnetic", "kind_of_order_is_decided_in_this_method": false, "net_moment_μB_per_formula_unit": 0.0, "site_moments_μB": {"Eu": [6.77, -6.77]}, "list_of_orders": [{"order": "the ground state's order (spins opposed in none of the Eu–Eu pairs at 3.94 Å, none at 6.83 Å and all at 16.31 Å)", "energy_meV_per_magnetic_atom": -1.6}, {"order": "parallel spins", "energy_meV_per_magnetic_atom": 0}, {"order": "spins opposed in 2/3 of the Eu–Eu pairs at 3.94 Å, 2/3 at 6.83 Å and 1/3 at 16.31 Å", "energy_meV_per_magnetic_atom": 10.8}, {"order": "spins opposed in 2/3 of the Eu–Eu pairs at 3.94 Å, 1/3 at 6.83 Å and 2/3 at 16.31 Å", "energy_meV_per_magnetic_atom": 12.0}]}, "ground_state": {"method": "r²SCAN", "program": "dft", "energy_above_hull_meV_per_atom": 0}, "notes_on_the_results": {"notes": ["By their coarse meshes of k-points, the list's energies can be several meV off.", "The magnetic order is undecided, since the lowest states are too close to rank with confidence. One of them has a net moment of 7.0 μB per formula unit, and the values are for another. Spins are parallel out to 15.78 Å, and opposed in all of the Eu–Eu pairs at 16.31 Å and in all at 16.78 Å. The spins form alternating (001) layers, 16.2 Å apart.", "This is the lowest state found from ten collinear starts. The list's distances and energies, per Eu, are from rougher runs with fewer k-points, on the structure relaxed from parallel spins. With the full k-points, and relaxed only where that promised a gain, this state lies 1.8 meV per Eu below parallel spins. Relaxing this order promised next to no gain, so its structure is the one to which the parallel start relaxed. The list leaves out further states, from +13.2 up."]}}